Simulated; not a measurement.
{"series": "Mn in place of Cu at the dislocations of Cu", "what_changes": "the dislocation", "about": "These values are gathered from the members' own records, and the series may have further members that aren't given here. A pair of members is compared in the methods that have both. The methods disagree on it if two put it in opposite orders, each by more than any stated margin, and it's otherwise too close to tell if one is within that margin. Signs are counted likewise. A percentage is null where the mean size is within the margin. Agreement between methods doesn't show that they're right.", "quantities": [{"quantity": "the binding energy at the best place found, in eV (positive for attraction)", "methods_and_checks": ["Plane-wave PAW DFT, on periodic arrays of dislocations 1 to 4 nm apart. PBEsol relaxed the structures, or RPBE those of Fe, Co and Ni, and the other methods are single points. This kind of calculation narrowly missed its check against measurements. r²SCAN gave 9 of 13 bindings within a factor of 1.5 (median error 18%), while H in Al, N in Fe, O in Ta and Ag in Al were 36 to 70% too weak. Differences between like cases had 13 of 16 signs right, but a median error of 53%, where 50% was allowed. That covers only the hosts Al, Fe, Ni, Cu, Ag, Ta and W."], "members": [{"member": "1/2⟨110⟩ 60° dislocation", "PBEsol": 0.1, "RPBE": 0.1}, {"member": "1/2⟨110⟩ edge dislocation", "PBEsol": 0.11, "RPBE": 0.1}]}]}